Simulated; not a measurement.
{"subject": "Diffusion of the Al interstitial along the coincidence interface of NiAl(110) with N-terminated wurtzite AlN(000-1)", "series": ["Interstitials diffusing along the coincidence interface of NiAl(110) with N-terminated wurtzite AlN(000-1), in which the moving element changes", "Diffusion of the Al interstitial along interfaces of NiAl (CsCl type), in which the liner or cap changes"], "method": "Plane-wave PAW r²SCAN, at a cutoff of 510 eV, with no spin–orbit coupling, zero-point energy, tunnelling or entropy. The periodic cell has 196 sites and one defect, 8.1 Å from its images. Its size is fixed, as are the atoms at its second interface, 14.2 Å away through the NiAl and 10.3 Å on the other side. The perfect crystal's cell has 128 sites, and meshes that are about as dense. A learned potential proposed the defect's forms and the hops between them, some of several atoms at once, from 4.5 Å into the NiAl, where heights are negative, to 1.0 Å beyond the interface. Any Al site of the AlN in that zone counted as the wire's do. An optimiser of ours then relaxed on r²SCAN's forces the forms that might be lowest, and the forms and saddles of the lowest routes, aiming at 0.03 eV/Å, on 4 k-points and with a Gaussian smearing of 0.25 eV. Those runs had no spin. Hops in which atoms pass from site to site in a ring round the cell, or that take an antisite about half its width from the rest of the defect, were left out. Each relaxed hop was traced from end to end, in steps that move no atom by more than about 1 Å, so a short one may have no points but its ends and its top. No frequencies were calculated. Each energy is a single point on 26 k-points, with a search for lower electronic states, extrapolated from a smearing of 0.15 eV. There the program solves a few k-points and interpolates to the rest, and the search's trials take a coarser mesh. The other methods are such single points on r²SCAN's deciding structures, on 26 k-points, scaled to their own volume of NiAl: PBEsol (480 eV, lengths × 0.9993) and RPBE (480 eV, lengths × 1.0186). Lengths, charges and moments are r²SCAN's. A route is a chain of hops that carries the defect on without end, at least partly along the named direction, and its migration barrier is its highest point over that defect's lowest form. Forms with Al on the other element's site, beside an extra atom of that, were sought too, and a barrier counts from one if it's lowest. Hops to them weren't sought systematically, though any that turned up count, and that atom wasn't followed away. The clean interface has the crystal's composition, and a strongly bound defect may mean that a real one doesn't. Each migration barrier counts from the lowest state in its own cell, so where the interface binds the mover it can have a higher one than the crystal and still carry more.", "known_errors": "In random cases without a gap, a second search, twice as hard and on another potential, changed the easiest direction's value by 0.03 eV on average (2% of the mean value), and by over 0.1 eV in 4 of 32, and the other direction's by 0.02 eV on average (1% of the mean value), and by over 0.1 eV in 3 of 32. In tests, mostly of metals' grain boundaries, a new search in a cell of about twice the area changed the easiest direction's value by 0.15 eV on average (8% of the mean value), and by over 0.1 eV in 7 of 12, and the other direction's by 0.13 eV on average (6% of the mean value), and by over 0.1 eV in 3 of 11. One ordered boundary or interface at 0 K isn't a real one, which is more disordered and has many routes.", "lab_check": "This sort missed its lab check, of activation energies along wires' interfaces. Differences between liners or caps were off by 0.39 eV, or 128% of their measured size. Real liners and caps are often amorphous, and ours are crystals.", "clean_interface": {"method": "r²SCAN", "surface_cells_of_wire_and_partner": [8, 11], "angle_between_their_shortest_lattice_vectors_deg": 12.4, "wire_strain_percent": 0, "partner_principal_strains_percent": [3.7, -2.7], "wire_thickness_A": 14.2, "partner_thickness_A": 10.3, "wire_atoms_in_a_full_layer": 16, "wire_atoms_added_at_the_interface": -4, "wires_outer_layers": [{"atoms": 12, "spacing_from_the_partners_first_layer_A": 1.84}], "pairs_across_the_interface": {"Al-Al": {"shortest_A": 2.65, "within_2.9_A": {"pairs_per_nm2": 6.5, "mean_A": 2.77}}, "Al-N": {"shortest_A": 1.88, "within_2.3_A": {"pairs_per_nm2": 7.5, "mean_A": 1.94}}, "Ni-Al": {"shortest_A": 2.72, "within_2.94_A": {"pairs_per_nm2": 5.4, "mean_A": 2.83}}, "Ni-N": {"shortest_A": 1.98, "within_2.34_A": {"pairs_per_nm2": 5.4, "mean_A": 2.03}}}, "work_of_separation_J_m2": 3.96, "parted_face": "The faces keep the interface's own arrangement or number of atoms, so they aren't both perfect.", "work_of_adhesion_against_a_perfect_face_J_m2": 3.44, "work_of_parting_one_layer_within_the_wire_J_m2": 3.42, "found_by": "learned potentials' searches over translations and the number of the wire's formula units, with the lowest forms relaxed in r²SCAN. The orientation and termination were chosen, and the interface was kept sharp.", "antisites": "The clean interface already has Ni on a site of the crystal's Al (2.8 Å from the plane). Sites here are named by their atoms in the clean cell. So a guest or vacancy in such an atom's place is really on the other sublattice, and its binding includes that antisite's removal, while the other element in its place restores the crystal's order."}, "doubts": ["Some of these results are doubtful; see the notes after them."], "in_the_perfect_crystal": [{"defect": "the Al interstitial", "searched": {"PET-MAD": {"starts": 152, "forms": 9, "paths": 241}, "r²SCAN": {"forms": 5, "paths": 5, "further_tops_looked_at": 26}}, "forms": [{"form": "A", "antisites": ["Al on Ni"], "atoms_between_sites": ["Ni", "Ni"], "Al_atom_farthest_off_a_site": {"neighbours_A": {"Ni": [2.25, 2.65, 2.68, 2.83, 2.87, 2.87], "Al": [2.57, 2.57, 2.58, 2.58, 2.66, 2.66, 2.79, 2.79]}, "next_atom_beyond_those_A": 3.77, "Voronoi_volume_A3": 12.4, "from_the_nearest_Al_site_A": 2.39, "Bader_charge_e": 0.84}, "host_atoms_well_off_their_sites": 3, "over_the_lowest_form_eV": {"r²SCAN": 0.0}}, {"form": "B", "atoms_between_sites": ["Al", "Al"], "Al_atom_farthest_off_a_site": {"neighbours_A": {"Ni": [2.16, 2.16, 2.53, 2.53, 2.53, 2.53], "Al": [2.24, 2.44, 2.44]}, "next_atom_beyond_those_A": 2.87, "Voronoi_volume_A3": 10.5, "from_the_nearest_Al_site_A": 1.12}, "host_atoms_well_off_their_sites": 2, "over_the_lowest_form_eV": {"r²SCAN": 0.22}}, {"form": "C", "antisites": ["Al on Ni"], "atoms_between_sites": ["Ni", "Ni"], "Al_atom_farthest_off_a_site": {"neighbours_A": {"Al": [2.56, 2.56, 2.63, 2.63, 2.63, 2.63, 2.7, 2.7], "Ni": [2.67, 2.67, 2.68, 2.94, 2.95, 2.95, 2.96]}, "next_atom_beyond_those_A": 4.06, "Voronoi_volume_A3": 13.0, "from_the_nearest_Al_site_A": 2.32}, "host_atoms_well_off_their_sites": 3, "over_the_lowest_form_eV": {"r²SCAN": 0.35}}, {"form": "D", "antisites": ["Al on Ni"], "atoms_between_sites": ["Ni", "Ni"], "Al_atom_farthest_off_a_site": {"neighbours_A": {"Al": [2.61, 2.61, 2.61, 2.61, 2.61, 2.61, 2.61, 2.61], "Ni": [2.76, 2.77, 2.79, 2.8, 2.84, 2.84]}, "next_atom_beyond_those_A": 4.05, "Voronoi_volume_A3": 12.8, "from_the_nearest_Al_site_A": 2.45, "Bader_charge_e": 0.05}, "host_atoms_well_off_their_sites": 3, "over_the_lowest_form_eV": {"r²SCAN": 0.42}}, {"form": "E", "antisites": ["Al on Ni"], "atoms_between_sites": ["Ni", "Ni"], "Al_atom_farthest_off_a_site": {"neighbours_A": {"Al": [2.6, 2.6, 2.6, 2.6, 2.61, 2.61, 2.61, 2.61], "Ni": [2.65, 2.65, 2.81, 2.81, 2.83, 2.84]}, "next_atom_beyond_those_A": 4.06, "Voronoi_volume_A3": 12.6, "from_the_nearest_Al_site_A": 2.48, "Bader_charge_e": 0.61}, "host_atoms_well_off_their_sites": 3, "over_the_lowest_form_eV": {"r²SCAN": 0.46}}], "main_hops": [{"hop": 1, "between_forms": ["B", "B"], "atoms_that_move_A": [["Al", 1.69], ["Al", 0.98], ["Al", 0.98]], "Al_at_the_top": {"neighbours_A": {"Ni": [2.07, 2.3, 2.37, 2.56], "Al": [2.27, 2.38, 2.57, 2.7]}, "next_atom_beyond_those_A": 2.73, "Voronoi_volume_A3": 10.9}, "top_over_its_two_ends_eV": {"r²SCAN": [0.15, 0.15]}, "top_over_the_lowest_form_eV": {"r²SCAN": 0.37}}], "lowest_route_in_any_direction": {"hops_in_a_repeat": 2, "repeat_A": 5.73, "highest_hop": 1, "migration_barrier_eV": {"r²SCAN": 0.37, "PBEsol": 0.33, "RPBE": 0.29}}}], "at_the_interface": [{"defect": "the Al interstitial", "searched": {"PET-MAD": {"starts": 378, "forms": 62, "paths": 468}, "r²SCAN": {"forms": 14, "paths": 10, "further_tops_looked_at": 14}}, "forms": [{"form": "A", "antisites": ["Al on Ni"], "atoms_between_sites": ["Ni"], "Al_atom_farthest_off_a_site": {"height_A": -2.94, "neighbours_A": {"Ni": [2.37, 2.38, 2.44, 2.45, 2.45, 2.47, 2.5, 2.53], "Al": [2.77, 2.81, 2.84, 2.87, 2.9, 2.95]}, "next_atom_beyond_those_A": 4.0, "Voronoi_volume_A3": 11.4, "from_the_nearest_Al_site_A": 2.46, "Bader_charge_e": 2.03}, "host_atoms_well_off_their_sites": 2, "over_the_lowest_form_eV": {"r²SCAN": 0.0}}, {"form": "B", "antisites": ["Al on Ni"], "atoms_between_sites": ["Ni"], "Al_atom_farthest_off_a_site": {"height_A": -2.93, "neighbours_A": {"Ni": [2.42, 2.42, 2.44, 2.44, 2.44, 2.48, 2.58], "Al": [2.65, 2.79, 2.79, 2.84, 2.86, 2.92]}, "next_atom_beyond_those_A": 3.71, "Voronoi_volume_A3": 12.2, "from_the_nearest_Al_site_A": 2.51}, "host_atoms_well_off_their_sites": 2, "over_the_lowest_form_eV": {"r²SCAN": 0.07}}, {"form": "C", "antisites": ["Al on Ni"], "atoms_between_sites": ["Al", "Ni"], "Al_atom_farthest_off_a_site": {"height_A": -2.86, "neighbours_A": {"Ni": [2.38, 2.39, 2.47, 2.48, 2.48, 2.49, 2.63, 2.65], "Al": [2.66, 2.79, 2.83, 2.96, 2.97]}, "next_atom_beyond_those_A": 3.3, "Voronoi_volume_A3": 12.3, "from_the_nearest_Al_site_A": 2.48}, "host_atoms_well_off_their_sites": 3, "over_the_lowest_form_eV": {"r²SCAN": 0.2}}, {"form": "D", "atoms_between_sites": ["Al", "Al"], "Al_atom_farthest_off_a_site": {"height_A": -1.03, "neighbours_A": {"N": [1.96], "Ni": [2.32, 2.44, 2.44], "Al": [2.6, 2.62]}, "next_atom_beyond_those_A": 2.7, "Voronoi_volume_A3": 14.5, "from_the_nearest_Al_site_A": 1.88}, "host_atoms_well_off_their_sites": 1, "over_the_lowest_form_eV": {"r²SCAN": 0.34}}, {"form": "E", "antisites": ["Al on Ni"], "atoms_between_sites": ["Al", "Al", "Ni", "Ni"], "Al_atom_farthest_off_a_site": {"height_A": -2.8, "neighbours_A": {"Ni": [2.35, 2.45, 2.45, 2.45, 2.49, 2.49, 2.58, 2.63], "Al": [2.83, 2.85, 2.9, 2.99, 3.06]}, "next_atom_beyond_those_A": 3.53, "Voronoi_volume_A3": 12.8, "from_the_nearest_Al_site_A": 2.26}, "host_atoms_well_off_their_sites": 5, "over_the_lowest_form_eV": {"r²SCAN": 0.36}}, {"form": "F", "atoms_between_sites": ["Al", "Ni"], "Al_atom_farthest_off_a_site": {"height_A": -1.06, "neighbours_A": {"N": [2.0], "Ni": [2.34, 2.46, 2.52, 2.56], "Al": [2.6, 2.68, 2.72]}, "next_atom_beyond_those_A": 2.77, "Voronoi_volume_A3": 13.5, "from_the_nearest_Al_site_A": 1.96, "Bader_charge_e": 1.89}, "host_atoms_well_off_their_sites": 2, "over_the_lowest_form_eV": {"r²SCAN": 0.57}}, {"form": "G", "antisites": ["Al on Ni"], "atoms_between_sites": ["Ni"], "Al_atom_farthest_off_a_site": {"height_A": -0.84, "neighbours_A": {"N": [1.89]}, "next_atom_beyond_those_A": 2.44, "Voronoi_volume_A3": 13.6, "from_the_nearest_Al_site_A": 2.39, "Bader_charge_e": 1.61}, "host_atoms_well_off_their_sites": 2, "over_the_lowest_form_eV": {"r²SCAN": 0.62}}, {"form": "H", "atoms_between_sites": ["Al", "Al", "Ni", "Ni"], "Al_atom_farthest_off_a_site": {"height_A": -0.92, "neighbours_A": {"N": [1.92]}, "next_atom_beyond_those_A": 2.33, "Voronoi_volume_A3": 13.4, "from_the_nearest_Al_site_A": 1.65}, "host_atoms_well_off_their_sites": 4, "over_the_lowest_form_eV": {"r²SCAN": 0.71}}, {"form": "I", "atoms_between_sites": ["Al", "Al", "Ni"], "Al_atom_farthest_off_a_site": {"height_A": -0.92, "neighbours_A": {"N": [1.92], "Ni": [2.28]}, "next_atom_beyond_those_A": 2.58, "Voronoi_volume_A3": 14.2, "from_the_nearest_Al_site_A": 1.63}, "host_atoms_well_off_their_sites": 3, "over_the_lowest_form_eV": {"r²SCAN": 0.86}}, {"form": "J", "atoms_between_sites": ["Al", "Al", "Ni"], "Al_atom_farthest_off_a_site": {"height_A": -0.92, "neighbours_A": {"N": [1.94]}, "next_atom_beyond_those_A": 2.47, "Voronoi_volume_A3": 14.3, "from_the_nearest_Al_site_A": 1.7}, "host_atoms_well_off_their_sites": 2, "over_the_lowest_form_eV": {"r²SCAN": 1.27}}, {"form": "K", "antisites": ["Al on Ni"], "atoms_between_sites": ["Al", "Ni"], "Al_atom_farthest_off_a_site": {"height_A": -0.82, "neighbours_A": {"N": [1.91]}, "next_atom_beyond_those_A": 2.43, "Voronoi_volume_A3": 12.8, "from_the_nearest_Al_site_A": 2.07}, "host_atoms_well_off_their_sites": 2, "over_the_lowest_form_eV": {"r²SCAN": 1.36}}, {"form": "L", "atoms_between_sites": ["Al", "Al", "Ni"], "Al_atom_farthest_off_a_site": {"height_A": -0.94, "neighbours_A": {"N": [2.01], "Ni": [2.26, 2.58, 2.63], "Al": [2.47, 2.65]}, "next_atom_beyond_those_A": 2.69, "Voronoi_volume_A3": 13.3, "from_the_nearest_Al_site_A": 1.99}, "host_atoms_well_off_their_sites": 3, "over_the_lowest_form_eV": {"r²SCAN": 1.64}}], "main_hops": [{"hop": 1, "between_forms": ["D", "L"], "atoms_that_move_A": [["Al", 1.93], ["Ni", 1.59]], "Al_at_the_top": {"height_A": -0.87, "neighbours_A": {"N": [1.98, 2.71], "Ni": [2.24, 2.46, 2.49], "Al": [2.51, 2.65, 2.66]}, "next_atom_beyond_those_A": 3.08, "Voronoi_volume_A3": 13.3, "Bader_charge_e": 1.77}, "top_over_its_two_ends_eV": {"r²SCAN": [1.35, 0.05]}, "top_over_the_lowest_form_eV": {"r²SCAN": 1.69}}, {"hop": 2, "between_forms": ["J", "D"], "atoms_that_move_A": [["Al", 3.09], ["Al", 1.7], ["Ni", 0.82]], "Al_at_the_top": {"height_A": -0.84, "neighbours_A": {"N": [1.96], "Ni": [2.27, 2.4], "Al": [2.45, 2.59]}, "next_atom_beyond_those_A": 2.67, "Voronoi_volume_A3": 13.7, "Bader_charge_e": 1.74}, "top_over_its_two_ends_eV": {"r²SCAN": [0.58, 1.51]}, "top_over_the_lowest_form_eV": {"r²SCAN": 1.85}}, {"hop": 3, "between_forms": ["L", "J"], "atoms_that_move_A": [["Al", 1.58], ["Ni", 1.39], ["Al", 1.26], ["Al", 1.24], ["Ni", 0.97], ["Ni", 0.91]], "Al_at_the_top": {"height_A": -0.95, "neighbours_A": {"N": [1.9], "Ni": [2.27]}, "next_atom_beyond_those_A": 2.53, "Voronoi_volume_A3": 15.3}, "top_over_its_two_ends_eV": {"r²SCAN": [0.29, 0.66]}, "top_over_the_lowest_form_eV": {"r²SCAN": 1.93}}, {"hop": 4, "between_forms": ["K", "F"], "atoms_that_move_A": [["Al", 2.48], ["Al", 1.89], ["Al", 1.63]], "Al_at_the_top": {"height_A": -0.93, "neighbours_A": {"N": [1.97], "Ni": [2.25, 2.27, 2.3]}, "next_atom_beyond_those_A": 2.69, "Voronoi_volume_A3": 14.4, "Bader_charge_e": 1.9}, "top_over_its_two_ends_eV": {"r²SCAN": [0.62, 1.42]}, "top_over_the_lowest_form_eV": {"r²SCAN": 1.98}}, {"hop": 5, "between_forms": ["I", "F"], "atoms_that_move_A": [["Ni", 2.87], ["Ni", 2.6], ["Al", 0.89]], "Ni_at_the_top": {"height_A": -0.76, "neighbours_A": {"N": [2.1, 2.53], "Al": [2.28, 2.31, 2.35, 2.58]}, "next_atom_beyond_those_A": 2.75, "Voronoi_volume_A3": 13.4}, "top_over_its_two_ends_eV": {"r²SCAN": [1.31, 1.6]}, "top_over_the_lowest_form_eV": {"r²SCAN": 2.17}}, {"hop": 6, "between_forms": ["F", "K"], "atoms_that_move_A": [["Al", 2.84], ["Al", 2.64], ["Al", 0.96], ["Al", 0.81]], "Al_at_the_top": {"height_A": -0.95, "neighbours_A": {"N": [2.05], "Ni": [2.31, 2.34, 2.43], "Al": [2.64]}, "next_atom_beyond_those_A": 2.74, "Voronoi_volume_A3": 14.2, "Bader_charge_e": 1.77}, "top_over_its_two_ends_eV": {"r²SCAN": [2.19, 1.39]}, "top_over_the_lowest_form_eV": {"r²SCAN": 2.76}}], "lowest_route_along_[001]": {"hops_in_a_repeat": 4, "repeat_A": {"[001]": 11.46, "[1-10]": 0.0}, "highest_hop": 6, "migration_barrier_eV": {"r²SCAN": 2.76, "PBEsol": 2.48, "RPBE": 2.32}}, "lowest_route_along_[1-10]": {"hops_in_a_repeat": 3, "repeat_A": {"[001]": 0.0, "[1-10]": 8.1}, "highest_hop": 3, "migration_barrier_eV": {"r²SCAN": 1.93, "PBEsol": 1.74, "RPBE": 1.65}}}], "result": {"in the perfect crystal": {"migration_barrier_eV": {"r²SCAN": 0.37, "PBEsol": 0.33, "RPBE": 0.29}}, "along [001]": {"migration_barrier_eV": {"r²SCAN": 2.76, "PBEsol": 2.48, "RPBE": 2.32}}, "along [1-10]": {"migration_barrier_eV": {"r²SCAN": 1.93, "PBEsol": 1.74, "RPBE": 1.65}}, "segregation_energy_eV_negative_if_bound": {"r²SCAN": -5.29, "PBEsol": -5.19, "RPBE": -4.7}, "easiest_top_over_the_lowest_state_in_the_perfect_crystal_eV": {"r²SCAN": -3.36, "PBEsol": -3.44, "RPBE": -3.05}, "easiest_direction_less_the_perfect_crystal_eV": {"r²SCAN": 1.55, "PBEsol": 1.42, "RPBE": 1.36}, "agreement": "The methods agree on the sign. In r²SCAN, PBEsol and RPBE the migration barrier is higher along the interface. They span 0.19 eV, or 12% of the largest.", "with_the_segregation_energy_counted": {"about": "That difference plus the segregation energy is the change in the activation energy of the flux that this defect carries, while it's dilute and in equilibrium with the perfect crystal. A strongly bound one soon fills its sites, and then gains less. Another defect may carry more.", "easiest_direction_less_the_perfect_crystal_eV": {"r²SCAN": -3.73, "PBEsol": -3.77, "RPBE": -3.34}, "agreement": "The methods agree on the sign. In r²SCAN, PBEsol and RPBE that flux has a lower activation energy along the interface. They span 0.43 eV, or 11% of the largest."}, "log10_rates": {"about": "The common logarithm of (kT/h) exp(−E/kT), per second, with that migration barrier as E. The prefactor is assumed, and entropies and correlation are left out, so it may be off by a few powers of ten. It's for a defect that is already there.", "at_100_C": {"easiest direction": {"r²SCAN": -13.2, "PBEsol": -10.6, "RPBE": -9.4, "spread": 3.8}, "perfect crystal": {"r²SCAN": 7.9, "PBEsol": 8.4, "RPBE": 9.0, "spread": 1.1}}, "at_400_C": {"easiest direction": {"r²SCAN": -1.3, "PBEsol": 0.1, "RPBE": 0.8, "spread": 2.1}, "perfect crystal": {"r²SCAN": 10.4, "PBEsol": 10.7, "RPBE": 11.0, "spread": 0.6}}}}, "structures": {"of": "the Al interstitial, at the interface, relaxed in r²SCAN", "cell_A": [[0.0, 8.0993, 0.0], [-11.4542, 0.0, 0.0], [0.2327, -0.3445, 24.4566]], "interface_at_z_A": 12.23, "symbols": "Ni Ni Ni Ni Ni Ni Ni Ni N N N N N N N N N N N Al Al Al Al Al Al Al Al Al Al Al Al Al Al Al Al Al Al Al Ni Ni Ni Ni Ni Ni Ni Ni Ni Ni Ni Ni Ni Ni Ni Ni Ni Ni Ni Ni Ni Ni Ni Ni Ni Ni Ni Ni Ni Ni Ni Ni Ni Ni Ni Ni Ni Ni Ni Ni Ni Ni Ni Ni Ni Ni N N N N N N N N N N N N N N N N N N N N N N N N N N N N N N N N N Al Al Al Al Al Al Al Al Al Al Al Al Al Al Al Al Al Al Al Al Al Al Al Al Al Al Al Al Al Al Al Al Al Al Al Al Al Al Al Al Al Al Al Al Al Al Al Al Al Al Al Al Al Al Al Al Al Al Al Al Al Al Al Al Al Al Al Al Al Al Al Al Al Al Al Al Al Al Al Al", "lowest_form_A": [[5.09, -0.4, 23.45], [5.02, -4.46, 23.68], [7.93, -0.39, 23.56], [7.87, -4.44, 23.73], [10.82, -0.41, 23.74], [10.77, -4.47, 23.66], [2.26, -0.44, 23.71], [2.19, -4.51, 23.53], [10.0, -6.96, 20.65], [6.87, -6.23, 20.62], [3.76, -5.52, 20.57], [0.62, -4.78, 20.55], [8.94, -4.02, 20.59], [5.83, -3.27, 20.62], [2.74, -2.56, 20.61], [11.07, -1.82, 20.6], [7.9, -1.08, 20.56], [4.77, -0.34, 20.54], [1.67, -7.69, 20.62], [6.52, -6.47, 23.68], [6.48, -2.45, 23.76], [9.36, -6.48, 23.72], [9.36, -2.44, 23.8], [0.75, -6.5, 23.74], [0.78, -2.43, 23.79], [3.63, -6.49, 23.71], [3.64, -2.44, 23.75], [8.25, -7.44, 21.22], [5.12, -6.71, 21.16], [2.01, -5.92, 21.19], [10.34, -5.18, 21.24], [7.21, -4.47, 21.28], [4.11, -3.79, 21.26], [1.0, -3.06, 21.16], [9.3, -2.25, 21.09], [6.15, -1.49, 21.16], [3.05, -0.79, 21.26], [11.4, -8.18, 21.29], [4.84, -6.11, 1.26], [4.83, -2.1, 1.32], [7.68, -6.11, 1.29], [7.67, -2.07, 1.29], [10.55, -6.14, 1.3], [10.57, -2.08, 1.3], [1.99, -6.16, 1.27], [2.0, -2.09, 1.32], [4.85, -4.09, 3.29], [4.86, -0.04, 3.26], [7.71, -4.1, 3.29], [7.7, -0.04, 3.26], [10.56, -4.1, 3.26], [10.55, -0.05, 3.28], [1.97, -4.1, 3.25], [1.99, -0.05, 3.29], [4.88, -2.08, 5.32], [4.88, -6.11, 5.25], [7.73, -2.06, 5.32], [7.74, -6.11, 5.3], [10.55, -2.04, 5.32], [10.55, -6.11, 5.3], [1.96, -2.06, 5.32], [1.96, -6.1, 5.25], [4.88, -8.13, 7.32], [4.89, -4.07, 7.25], [7.74, -8.11, 7.38], [7.72, -4.08, 7.38], [10.58, -8.11, 7.34], [10.54, -4.08, 7.38], [1.98, -8.12, 7.3], [1.97, -4.06, 7.26], [4.79, -6.04, 9.18], [4.79, -1.94, 9.4], [7.61, -6.1, 9.46], [7.72, -2.02, 9.48], [10.67, -6.19, 9.45], [10.63, -2.1, 9.47], [2.07, -6.06, 9.19], [2.03, -2.03, 9.37], [4.64, -3.79, 11.24], [7.43, -4.24, 11.32], [7.84, -8.07, 11.24], [10.69, -4.32, 11.22], [10.83, -8.17, 11.29], [2.19, -4.02, 11.07], [8.27, -7.36, 13.15], [5.18, -6.66, 13.06], [1.88, -5.98, 13.04], [10.24, -5.22, 13.12], [7.21, -4.46, 13.28], [4.05, -3.75, 13.18], [0.89, -2.91, 13.22], [9.26, -2.23, 13.31], [6.16, -1.54, 13.22], [3.07, -0.87, 13.04], [11.34, -8.16, 13.22], [9.99, -6.97, 15.68], [6.86, -6.25, 15.67], [3.72, -5.53, 15.54], [0.61, -4.77, 15.6], [8.95, -4.03, 15.69], [5.81, -3.3, 15.66], [2.7, -2.57, 15.65], [11.02, -1.82, 15.72], [7.9, -1.06, 15.67], [4.77, -0.34, 15.58], [1.67, -7.74, 15.58], [8.25, -7.38, 18.15], [5.11, -6.66, 18.09], [2.0, -5.94, 18.07], [10.32, -5.19, 18.12], [7.19, -4.45, 18.12], [4.08, -3.73, 18.1], [0.97, -2.99, 18.12], [9.28, -2.24, 18.14], [6.14, -1.51, 18.1], [3.03, -0.78, 18.1], [11.38, -8.12, 18.14], [6.25, -4.1, 1.26], [6.26, -0.05, 1.18], [9.13, -4.11, 1.25], [9.1, -0.05, 1.23], [0.55, -4.12, 1.22], [0.56, -0.06, 1.27], [3.39, -4.12, 1.22], [3.44, -0.06, 1.22], [6.28, -2.06, 3.3], [6.28, -6.12, 3.28], [9.13, -2.07, 3.29], [9.13, -6.12, 3.29], [0.54, -2.07, 3.3], [0.54, -6.12, 3.27], [3.42, -2.07, 3.32], [3.42, -6.12, 3.27], [6.3, -8.14, 5.31], [6.32, -4.08, 5.3], [9.13, -8.13, 5.32], [9.15, -4.08, 5.33], [0.54, -8.13, 5.3], [0.52, -4.08, 5.29], [3.43, -0.04, 5.29], [3.41, -4.08, 5.27], [6.31, -6.1, 7.31], [6.3, -2.03, 7.37], [9.15, -6.1, 7.4], [9.15, -2.05, 7.4], [0.54, -6.1, 7.3], [0.54, -2.05, 7.34], [3.42, -6.1, 7.19], [3.43, -2.03, 7.3], [6.2, -4.02, 9.34], [6.25, -8.09, 9.38], [9.1, -4.12, 9.43], [9.23, -8.13, 9.38], [3.37, -1.68, 11.31], [0.66, -8.14, 9.34], [3.46, -4.05, 9.17], [3.43, -8.01, 9.29], [6.27, -1.94, 11.36], [5.73, -6.15, 11.3], [9.19, -2.15, 11.42], [9.12, -6.08, 11.5], [1.02, -6.18, 11.29], [0.62, -2.29, 11.38], [10.02, -6.99, 13.81], [6.89, -6.21, 13.79], [3.7, -5.52, 13.59], [0.55, -4.73, 13.69], [8.92, -4.0, 13.79], [5.8, -3.32, 13.76], [2.69, -2.58, 13.78], [10.98, -1.77, 13.86], [7.89, -1.02, 13.76], [4.79, -0.32, 13.66], [1.66, -7.76, 13.66], [8.24, -7.42, 16.26], [5.1, -6.69, 16.19], [2.0, -5.97, 16.16], [10.32, -5.21, 16.24], [7.19, -4.48, 16.23], [4.07, -3.77, 16.2], [0.96, -3.02, 16.23], [9.27, -2.26, 16.25], [6.14, -1.53, 16.2], [3.04, -0.8, 16.2], [11.38, -8.15, 16.24], [10.0, -6.94, 18.74], [6.86, -6.2, 18.71], [3.74, -5.48, 18.67], [0.62, -4.76, 18.67], [8.94, -4.01, 18.7], [5.82, -3.27, 18.7], [2.72, -2.54, 18.7], [11.05, -1.79, 18.69], [7.89, -1.05, 18.67], [4.77, -0.32, 18.66], [1.66, -7.68, 18.72], [0.6, 3.99, 9.29]], "top_of_the_easiest_route_A": [[5.09, -0.4, 23.45], [5.02, -4.46, 23.68], [7.93, -0.39, 23.56], [7.87, -4.44, 23.73], [10.82, -0.41, 23.74], [10.77, -4.47, 23.66], [2.26, -0.44, 23.71], [2.19, -4.51, 23.53], [10.0, -6.96, 20.65], [6.87, -6.23, 20.62], [3.76, -5.52, 20.57], [0.62, -4.78, 20.55], [8.94, -4.02, 20.59], [5.83, -3.27, 20.62], [2.74, -2.56, 20.61], [11.07, -1.82, 20.6], [7.9, -1.08, 20.56], [4.77, -0.34, 20.54], [1.67, -7.69, 20.62], [6.52, -6.47, 23.68], [6.48, -2.45, 23.76], [9.36, -6.48, 23.72], [9.36, -2.44, 23.8], [0.75, -6.5, 23.74], [0.78, -2.43, 23.79], [3.63, -6.49, 23.71], [3.64, -2.44, 23.75], [8.25, -7.44, 21.22], [5.12, -6.71, 21.16], [2.01, -5.92, 21.19], [10.34, -5.18, 21.24], [7.21, -4.47, 21.28], [4.11, -3.79, 21.26], [1.0, -3.06, 21.16], [9.3, -2.25, 21.09], [6.15, -1.49, 21.16], [3.05, -0.79, 21.26], [11.4, -8.18, 21.29], [4.82, -6.13, 1.27], [4.81, -2.12, 1.32], [7.66, -6.13, 1.3], [7.65, -2.09, 1.29], [10.54, -6.16, 1.3], [10.56, -2.1, 1.29], [1.97, -6.18, 1.27], [1.99, -2.1, 1.31], [4.81, -4.13, 3.3], [4.82, -0.09, 3.24], [7.67, -4.14, 3.32], [7.65, -0.08, 3.22], [10.53, -4.15, 3.28], [10.52, -0.09, 3.25], [1.95, -4.14, 3.25], [1.96, -0.09, 3.29], [4.82, -2.15, 5.31], [4.82, -6.17, 5.28], [7.68, -2.15, 5.32], [7.66, -6.15, 5.31], [10.51, -2.1, 5.31], [10.51, -6.17, 5.3], [1.91, -2.1, 5.32], [1.92, -6.19, 5.27], [4.88, -8.24, 7.27], [4.75, -4.14, 7.33], [7.66, -8.18, 7.32], [7.65, -4.16, 7.39], [10.41, -8.17, 7.16], [10.54, -4.18, 7.44], [1.92, -8.24, 7.28], [1.92, -4.17, 7.23], [4.63, -6.05, 9.29], [4.79, -2.12, 9.34], [7.54, -6.21, 9.44], [7.7, -2.17, 9.46], [10.55, -6.23, 9.38], [10.58, -2.31, 9.45], [1.9, -6.48, 9.31], [1.94, -1.9, 9.47], [4.54, -4.0, 11.24], [7.44, -4.31, 11.32], [7.76, -8.25, 11.19], [10.51, -4.56, 11.25], [10.8, -8.39, 11.22], [0.7, -4.27, 9.44], [8.34, -7.34, 13.09], [5.24, -6.64, 13.11], [2.05, -5.87, 13.11], [10.34, -5.18, 13.18], [7.26, -4.43, 13.3], [4.11, -3.66, 13.22], [0.98, -2.93, 13.18], [9.32, -2.22, 13.29], [6.19, -1.52, 13.17], [3.06, -0.8, 12.94], [11.45, -8.12, 13.16], [10.04, -6.96, 15.65], [6.92, -6.23, 15.67], [3.79, -5.49, 15.59], [0.66, -4.74, 15.62], [9.0, -4.01, 15.69], [5.86, -3.27, 15.67], [2.73, -2.53, 15.65], [11.08, -1.79, 15.67], [7.94, -1.04, 15.63], [4.8, -0.32, 15.56], [1.72, -7.69, 15.6], [8.28, -7.38, 18.14], [5.14, -6.66, 18.09], [2.02, -5.92, 18.09], [10.35, -5.19, 18.12], [7.22, -4.44, 18.12], [4.1, -3.71, 18.11], [0.99, -2.97, 18.12], [9.31, -2.22, 18.12], [6.17, -1.49, 18.09], [3.05, -0.76, 18.1], [11.4, -8.11, 18.13], [6.24, -4.12, 1.26], [6.23, -0.06, 1.17], [9.11, -4.12, 1.25], [9.09, -0.07, 1.22], [0.54, -4.14, 1.22], [0.55, -0.08, 1.26], [3.37, -4.14, 1.22], [3.42, -0.08, 1.22], [6.25, -2.12, 3.3], [6.24, -6.16, 3.28], [9.1, -2.12, 3.29], [9.1, -6.16, 3.29], [0.51, -2.12, 3.3], [0.51, -6.16, 3.28], [3.38, -2.11, 3.32], [3.38, -6.16, 3.28], [6.25, -8.2, 5.27], [6.24, -4.15, 5.33], [9.04, -8.19, 5.24], [9.12, -4.14, 5.36], [0.49, -8.19, 5.28], [0.48, -4.15, 5.29], [3.39, -0.1, 5.29], [3.35, -4.15, 5.28], [6.2, -6.17, 7.34], [6.26, -2.14, 7.34], [9.07, -6.17, 7.37], [9.11, -2.15, 7.38], [0.5, -6.15, 7.33], [0.5, -2.21, 7.37], [3.34, -6.19, 7.26], [3.35, -2.12, 7.31], [6.14, -4.15, 9.36], [6.2, -8.2, 9.35], [9.05, -4.23, 9.41], [9.14, -8.25, 9.32], [3.5, -1.88, 11.28], [0.29, -8.27, 9.05], [3.18, -4.09, 9.28], [3.51, -8.17, 9.2], [6.26, -2.08, 11.33], [5.75, -6.23, 11.3], [9.2, -2.28, 11.4], [8.96, -6.29, 11.42], [2.06, -5.36, 11.28], [1.7, -0.03, 11.12], [10.1, -6.95, 13.76], [6.96, -6.18, 13.79], [3.83, -5.44, 13.68], [0.61, -4.71, 13.72], [8.99, -3.99, 13.78], [5.87, -3.28, 13.78], [2.71, -2.54, 13.78], [11.06, -1.74, 13.78], [7.95, -1.01, 13.72], [4.84, -0.3, 13.64], [1.7, -7.63, 13.74], [8.29, -7.4, 16.25], [5.16, -6.68, 16.2], [2.05, -5.92, 16.2], [10.37, -5.2, 16.23], [7.24, -4.46, 16.23], [4.12, -3.73, 16.21], [0.99, -2.99, 16.23], [9.32, -2.24, 16.22], [6.18, -1.5, 16.19], [3.08, -0.77, 16.22], [11.42, -8.14, 16.24], [10.02, -6.93, 18.74], [6.88, -6.19, 18.71], [3.76, -5.47, 18.68], [0.64, -4.74, 18.67], [8.96, -4.0, 18.69], [5.84, -3.25, 18.7], [2.74, -2.52, 18.71], [11.07, -1.78, 18.7], [7.92, -1.04, 18.67], [4.79, -0.31, 18.67], [1.68, -7.67, 18.72], [12.11, -2.74, 11.29]]}, "notes_on_the_results": {"doubts": ["For the Al interstitial, at the interface: its lowest form has an atom on another element's site, and might come apart.", "For the Al interstitial, at the interface: its route along [001] passes a form with an atom on another element's site, and such routes weren't sought systematically.", "For the Al interstitial, at the interface: its highest hop along [001] moves 4 atoms at once, by 7.2 Å in all, in a cell only 8.1 Å wide, so its barrier may depend on that width.", "For the Al interstitial, at the interface: its highest hop along [1-10] moves 6 atoms at once, by 7.3 Å in all, in a cell only 8.1 Å wide, so its barrier may depend on that width.", "For the Al interstitial, in the perfect crystal: its lowest form has an atom on another element's site, and might come apart."]}, "run_times": ["search for forms and paths on the learned potential PET-MAD (197 atoms): 9,055 s on 16 vCPUs (AMD EPYC).", "r²SCAN relaxations of forms, paths and saddles in the DFT code, 49 runs (129 to 197 atoms): 124 to 4,142 s each on 8 vCPUs (AMD EPYC, Intel Xeon).", "search for forms and paths on the learned potential PET-MAD, 20 runs (129 to 197 atoms): 4 to 4,792 s each on 8 vCPUs (AMD EPYC, Intel Xeon).", "r²SCAN single point, with a search for lower electronic states, in the DFT code, 19 runs (196 to 197 atoms): 44 to 62 s each on one H100.", "PBEsol stresses of the perfect crystal, for its lattice, in the DFT code (2 atoms): 5 s on 16 vCPUs (AMD EPYC).", "PBEsol single point, with a search for lower electronic states, in the DFT code, 3 runs (197 atoms): 24 to 35 s each on one H100.", "RPBE stresses of the perfect crystal, for its lattice, in the DFT code (2 atoms): 7 s on 16 vCPUs (AMD EPYC).", "RPBE single point, with a search for lower electronic states, in the DFT code, 3 runs (197 atoms): 26 to 40 s each on one H100.", "PBEsol single point, with a search for lower electronic states, in the DFT code (196 atoms): 312 s on 16 vCPUs (Intel Xeon).", "RPBE single point, with a search for lower electronic states, in the DFT code (196 atoms): 473 s on 16 vCPUs (Intel Xeon).", "r²SCAN single point, with a search for lower electronic states, in the DFT code, 7 runs (128 to 129 atoms): 30 to 40 s each on one H200.", "PBEsol single point, with a search for lower electronic states, in the DFT code, 3 runs (128 to 129 atoms): 17 to 24 s each on one H200.", "RPBE single point, with a search for lower electronic states, in the DFT code, 3 runs (128 to 129 atoms): 18 to 23 s each on one H200."]}